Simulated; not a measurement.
{"subject": "Diffusion of C in place of Si, with one Si vacancy, along the (011) twin boundary of TiSi2 (C54)", "series": ["Vacancies, alone or with a guest, diffusing along the (011) twin boundary of TiSi2 (C54), in which the moving element changes", "Diffusion of C in place of Si, with one Si vacancy, along grain boundaries of TiSi2 (C54), in which the boundary changes"], "method": "Plane-wave PAW r²SCAN, at a cutoff of 390 eV, with no spin–orbit coupling, zero-point energy, tunnelling or entropy. The periodic cell has 192 sites and one defect, 11.2 Å from its images. Its size is fixed, as are the atoms at its second boundary, 12.0 Å away. The perfect crystal's cell has 96 sites, and meshes that are about as dense. A learned potential proposed the defect's forms and the hops between them, some of several atoms at once, within about 4.5 Å of the boundary. An optimiser of ours then relaxed on r²SCAN's forces the forms that might be lowest, and the forms and saddles of the lowest routes, aiming at 0.03 eV/Å, on 4 k-points and with a Gaussian smearing of 0.25 eV. Those runs had no spin. It passed by those of the host's hops that the potential, corrected by the case's DFT results, put about 0.3 eV or more under their route's top. Hops in which atoms pass from site to site in a ring round the cell, or that take an antisite about half its width from the rest of the defect, were left out. Each relaxed hop was traced from end to end, in steps that move no atom by more than about 1 Å, so a short one may have no points but its ends and its top. No frequencies were calculated. Each energy is a single point on 22 k-points, with a search for lower electronic states, extrapolated from a smearing of 0.15 eV. There the program solves a few k-points and interpolates to the rest, and the search's trials take a coarser mesh. The other methods are such single points on r²SCAN's deciding structures, on 22 k-points, scaled to their own volume of TiSi2: PBEsol (390 eV, lengths × 0.996) and RPBE (390 eV, lengths × 1.0114). Lengths, charges and moments are r²SCAN's. A route is a chain of hops that carries C on without end, at least partly along the named direction, and its migration barrier is its highest point over that defect's lowest form. A guest and its vacancy or extra atom travel together, within about half the cell's width, so routes on which they part are left out. Of the host's atoms only Si was sent from site to site, so forms and routes with antisites weren't sought, though any that turned up count. They could raise or lower the barrier. Each migration barrier counts from the lowest state in its own cell, so where the boundary binds the mover it can have a higher one than the crystal and still carry more.", "known_errors": "In random cases without a gap, a second search, twice as hard and on another potential, changed the easiest direction's value by 0.03 eV on average (2% of the mean value), and by over 0.1 eV in 4 of 32, and the other direction's by 0.02 eV on average (1% of the mean value), and by over 0.1 eV in 3 of 32. In tests, mostly of metals' grain boundaries, a new search in a cell of about twice the area changed the easiest direction's value by 0.15 eV on average (8% of the mean value), and by over 0.1 eV in 7 of 12, and the other direction's by 0.13 eV on average (6% of the mean value), and by over 0.1 eV in 3 of 11. One ordered boundary or interface at 0 K isn't a real one, which is more disordered and has many routes. ", "lab_check": "Too few measurements could be compared to pass or fail our migration barriers in conducting compounds. The mean error of r²SCAN was 1.56 eV for 3 loosely measured activation energies of guests in films of TiN (205% of their size, with all of ours too high). Such measurements disagree widely, and a film may have open gaps between its grains.", "clean_boundary": {"method": "r²SCAN", "crystal": "C54", "disorientation_deg": 88.03, "energy_J_m2": 0.273, "excess_volume_A": 0.12, "work_of_separation_J_m2": 3.71, "roomiest_hole_radius_A": 2.19, "roomiest_hole_radius_in_the_bulk_A": 1.74, "repeat_in_coincidence_cells": 1, "found_by": "A search of 1,394 trials on interatomic potentials, ranked by the learned PET-MAD, varied the grains' slide, the boundary's number of atoms and its repeat, at the crystal's composition. r²SCAN relaxed the lowest candidates, and this is the lowest of those that ended soundly, or the simplest that ties with it."}, "in_the_perfect_crystal": [{"defect": "C in place of Si, with one Si vacancy", "searched": {"PET-MAD": {"starts": 48, "forms": 45, "paths": 396}, "r²SCAN": {"forms": 7, "paths": 7, "further_tops_looked_at": 9}}, "forms": [{"form": "A", "C": {"neighbours_A": {"Si": [1.96, 1.96]}, "next_atom_beyond_those_A": 2.42, "Voronoi_volume_A3": 14.1, "from_the_nearest_Si_site_A": 1.58, "Bader_charge_e": -2.24}, "emptiest_Si_site_before_it_was_emptied": {"neighbours_A": {"Si": [2.52, 2.52, 2.67, 2.79, 2.79, 3.19, 3.19, 3.19, 3.19], "Ti": [2.55, 2.55, 2.74, 2.74, 2.78]}, "next_atom_beyond_those_A": 4.18, "Voronoi_volume_A3": 13.9}, "nearest_atom_to_that_site_now_A": 1.58, "C_to_that_A": 1.58, "over_the_lowest_form_eV": {"r²SCAN": 0.0}}, {"form": "B", "C": {"neighbours_A": {"Si": [1.86, 1.92]}, "next_atom_beyond_those_A": 2.28, "Voronoi_volume_A3": 14.1, "from_the_nearest_Si_site_A": 1.55, "Bader_charge_e": -2.35}, "emptiest_Si_site_before_it_was_emptied": {"neighbours_A": {"Si": [2.52, 2.52, 2.67, 2.79, 2.79, 3.19, 3.19, 3.19, 3.19], "Ti": [2.55, 2.55, 2.74, 2.74, 2.78]}, "next_atom_beyond_those_A": 4.18, "Voronoi_volume_A3": 13.9}, "nearest_atom_to_that_site_now_A": 1.9, "C_to_that_A": 1.9, "over_the_lowest_form_eV": {"r²SCAN": 0.84}}, {"form": "C", "C": {"neighbours_A": {"Si": [2.05, 2.15], "Ti": [2.29, 2.32, 2.44, 2.52]}, "next_atom_beyond_those_A": 2.75, "Voronoi_volume_A3": 12.9, "from_the_nearest_Si_site_A": 0.74, "Bader_charge_e": -1.78}, "emptiest_Si_site_before_it_was_emptied": {"neighbours_A": {"Si": [2.52, 2.52, 2.67, 2.79, 2.79, 3.19, 3.19, 3.19, 3.19], "Ti": [2.55, 2.55, 2.74, 2.74, 2.78]}, "next_atom_beyond_those_A": 4.18, "Voronoi_volume_A3": 13.9}, "nearest_atom_to_that_site_now_A": 2.51, "C_to_that_A": 3.15, "over_the_lowest_form_eV": {"r²SCAN": 0.86}}], "main_hops": [{"hop": 1, "between_forms": ["B", "C"], "atoms_that_move_A": [["C", 2.35]], "C_at_the_top": {"neighbours_A": {"Si": [1.95, 2.4], "Ti": [2.19, 2.19, 2.52]}, "next_atom_beyond_those_A": 2.7, "Voronoi_volume_A3": 14.0, "Bader_charge_e": -1.68}, "top_over_its_two_ends_eV": {"r²SCAN": [0.5, 0.47]}, "top_over_the_lowest_form_eV": {"r²SCAN": 1.34}}], "lowest_route_in_any_direction": {"hops_in_a_repeat": 14, "repeat_A": 4.75, "highest_hop": 1, "migration_barrier_eV": {"r²SCAN": 1.34, "PBEsol": 1.22, "RPBE": 1.11}}}], "at_the_boundary": [{"defect": "C in place of Si, with one Si vacancy", "searched": {"PET-MAD": {"starts": 102, "forms": 122, "paths": 661}, "r²SCAN": {"forms": 23, "paths": 16, "further_tops_looked_at": 41}}, "forms": [{"form": "A", "C": {"height_A": 2.1, "neighbours_A": {"Si": [1.94, 1.95]}, "next_atom_beyond_those_A": 2.4, "Voronoi_volume_A3": 13.8, "from_the_nearest_Si_site_A": 1.52, "Bader_charge_e": -2.24}, "emptiest_Si_site_before_it_was_emptied": {"height_A": 1.99, "neighbours_A": {"Si": [2.47, 2.57, 2.7, 2.71, 2.72, 3.2, 3.2, 3.25], "Ti": [2.57, 2.58, 2.75, 2.76, 2.77]}, "next_atom_beyond_those_A": 3.91, "Voronoi_volume_A3": 14.1}, "nearest_atom_to_that_site_now_A": 1.58, "C_to_that_A": 1.58, "over_the_lowest_form_eV": {"r²SCAN": 0.0}}, {"form": "B", "C": {"height_A": 1.04, "neighbours_A": {"Si": [1.96, 2.05], "Ti": [2.28, 2.37, 2.5, 2.51]}, "next_atom_beyond_those_A": 3.25, "Voronoi_volume_A3": 12.9, "from_the_nearest_Si_site_A": 0.95, "Bader_charge_e": -1.97}, "emptiest_Si_site_before_it_was_emptied": {"height_A": 1.15, "neighbours_A": {"Si": [2.31, 2.47, 2.7, 2.71], "Ti": [2.48, 2.59, 2.66, 2.79, 2.84]}, "next_atom_beyond_those_A": 3.07, "Voronoi_volume_A3": 14.1}, "nearest_atom_to_that_site_now_A": 2.21, "C_to_that_A": 2.46, "over_the_lowest_form_eV": {"r²SCAN": 0.03}}, {"form": "C", "C": {"height_A": 3.89, "neighbours_A": {"Si": [1.89, 1.93]}, "next_atom_beyond_those_A": 2.32, "Voronoi_volume_A3": 14.1, "from_the_nearest_Si_site_A": 1.47, "Bader_charge_e": -2.23}, "emptiest_Si_site_before_it_was_emptied": {"height_A": 3.98, "neighbours_A": {"Si": [2.51, 2.57, 2.72, 2.78, 2.81, 3.07, 3.19, 3.19, 3.19], "Ti": [2.54, 2.54, 2.72, 2.76, 2.78]}, "next_atom_beyond_those_A": 4.18, "Voronoi_volume_A3": 14.0}, "nearest_atom_to_that_site_now_A": 1.92, "C_to_that_A": 1.92, "over_the_lowest_form_eV": {"r²SCAN": 0.04}}, {"form": "D", "C": {"height_A": 0.82, "neighbours_A": {"Si": [1.9, 1.92]}, "next_atom_beyond_those_A": 2.49, "Voronoi_volume_A3": 12.2, "from_the_nearest_Si_site_A": 0.37, "Bader_charge_e": -2.19}, "emptiest_Si_site_before_it_was_emptied": {"height_A": 1.99, "neighbours_A": {"Si": [2.47, 2.57, 2.7, 2.71, 2.72, 3.2, 3.2, 3.25], "Ti": [2.57, 2.58, 2.75, 2.76, 2.77]}, "next_atom_beyond_those_A": 3.91, "Voronoi_volume_A3": 14.1}, "nearest_atom_to_that_site_now_A": 1.54, "C_to_that_A": 2.52, "host_atoms_well_off_their_sites": 1, "over_the_lowest_form_eV": {"r²SCAN": 0.07}}, {"form": "E", "C": {"height_A": 0.98, "neighbours_A": {"Si": [1.92, 2.06], "Ti": [2.28, 2.43]}, "next_atom_beyond_those_A": 2.76, "Voronoi_volume_A3": 12.8, "from_the_nearest_Si_site_A": 0.39, "Bader_charge_e": -1.97}, "emptiest_Si_site_before_it_was_emptied": {"height_A": 1.15, "neighbours_A": {"Si": [2.31, 2.47, 2.7, 2.71], "Ti": [2.48, 2.59, 2.66, 2.79, 2.84]}, "next_atom_beyond_those_A": 3.07, "Voronoi_volume_A3": 14.1}, "nearest_atom_to_that_site_now_A": 2.16, "C_to_that_A": 2.86, "over_the_lowest_form_eV": {"r²SCAN": 0.12}}, {"form": "F", "C": {"height_A": 0.99, "neighbours_A": {"Si": [1.92, 2.14]}, "next_atom_beyond_those_A": 2.4, "Voronoi_volume_A3": 12.5, "from_the_nearest_Si_site_A": 0.24, "Bader_charge_e": -1.88}, "emptiest_Si_site_before_it_was_emptied": {"height_A": 1.15, "neighbours_A": {"Si": [2.31, 2.47, 2.7, 2.71], "Ti": [2.48, 2.59, 2.66, 2.79, 2.84]}, "next_atom_beyond_those_A": 3.07, "Voronoi_volume_A3": 14.1}, "nearest_atom_to_that_site_now_A": 2.19, "C_to_that_A": 4.74, "over_the_lowest_form_eV": {"r²SCAN": 0.29}}, {"form": "G", "C": {"height_A": 2.09, "neighbours_A": {"Si": [1.88, 1.93]}, "next_atom_beyond_those_A": 2.27, "Voronoi_volume_A3": 14.3, "from_the_nearest_Si_site_A": 1.43, "Bader_charge_e": -2.19}, "emptiest_Si_site_before_it_was_emptied": {"height_A": 1.99, "neighbours_A": {"Si": [2.47, 2.57, 2.7, 2.71, 2.72, 3.2, 3.2, 3.25], "Ti": [2.57, 2.58, 2.75, 2.76, 2.77]}, "next_atom_beyond_those_A": 3.91, "Voronoi_volume_A3": 14.1}, "nearest_atom_to_that_site_now_A": 1.9, "C_to_that_A": 1.9, "over_the_lowest_form_eV": {"r²SCAN": 0.49}}, {"form": "H", "C": {"height_A": 1.0, "neighbours_A": {"Si": [1.93, 2.2], "Ti": [2.36, 2.53]}, "next_atom_beyond_those_A": 2.64, "Voronoi_volume_A3": 12.6, "from_the_nearest_Si_site_A": 0.21, "Bader_charge_e": -1.84}, "emptiest_Si_site_before_it_was_emptied": {"height_A": 1.99, "neighbours_A": {"Si": [2.47, 2.57, 2.7, 2.71, 2.72, 3.2, 3.2, 3.25], "Ti": [2.57, 2.58, 2.75, 2.76, 2.77]}, "next_atom_beyond_those_A": 3.91, "Voronoi_volume_A3": 14.1}, "nearest_atom_to_that_site_now_A": 1.6, "C_to_that_A": 5.53, "host_atoms_well_off_their_sites": 1, "over_the_lowest_form_eV": {"r²SCAN": 0.57}}, {"form": "I", "C": {"height_A": 1.51, "neighbours_A": {"Si": [1.97, 2.04], "Ti": [2.38, 2.42, 2.43, 2.48]}, "next_atom_beyond_those_A": 3.18, "Voronoi_volume_A3": 12.8, "from_the_nearest_Si_site_A": 0.81, "Bader_charge_e": -1.92}, "emptiest_Si_site_before_it_was_emptied": {"height_A": 1.15, "neighbours_A": {"Si": [2.31, 2.47, 2.7, 2.71], "Ti": [2.48, 2.59, 2.66, 2.79, 2.84]}, "next_atom_beyond_those_A": 3.07, "Voronoi_volume_A3": 14.1}, "nearest_atom_to_that_site_now_A": 2.16, "C_to_that_A": 3.99, "over_the_lowest_form_eV": {"r²SCAN": 0.72}}], "main_hops": [{"hop": 1, "between_forms": ["E", "B"], "atoms_that_move_A": [["C", 2.11]], "C_at_the_top": {"height_A": 0.65, "neighbours_A": {"Si": [1.94, 2.11, 2.27], "Ti": [2.29, 2.48]}, "next_atom_beyond_those_A": 2.67, "Voronoi_volume_A3": 12.9, "Bader_charge_e": -1.94}, "top_over_its_two_ends_eV": {"r²SCAN": [0.21, 0.3]}, "top_over_the_lowest_form_eV": {"r²SCAN": 0.33}}, {"hop": 2, "between_forms": ["one that isn't listed", "one that isn't listed"], "atoms_that_move_A": [["Si", 2.46]], "Si_at_the_top": {"height_A": 1.7, "neighbours_A": {"Si": [2.31, 2.39, 2.89], "Ti": [2.51, 2.55, 2.56, 2.79]}, "next_atom_beyond_those_A": 3.08, "Voronoi_volume_A3": 16.4, "Bader_charge_e": -0.66}, "top_over_the_lowest_form_eV": {"r²SCAN": 0.98}}, {"hop": 3, "between_forms": ["H", "F"], "atoms_that_move_A": [["Si", 2.61], ["Si", 1.31]], "Si_at_the_top": {"height_A": 1.31, "neighbours_A": {"Si": [2.45, 2.67, 2.85, 2.91], "Ti": [2.47, 2.48, 2.96]}, "next_atom_beyond_those_A": 3.11, "Voronoi_volume_A3": 17.4, "Bader_charge_e": -0.48}, "top_over_its_two_ends_eV": {"r²SCAN": [0.45, 0.73]}, "top_over_the_lowest_form_eV": {"r²SCAN": 1.02}}, {"hop": 4, "between_forms": ["G", "I"], "atoms_that_move_A": [["Si", 2.51], ["C", 2.02]], "C_at_the_top": {"height_A": 2.01, "neighbours_A": {"Si": [2.02, 2.05, 2.38], "Ti": [2.31, 2.34, 2.57, 2.62]}, "next_atom_beyond_those_A": 3.18, "Voronoi_volume_A3": 12.3, "Bader_charge_e": -1.9}, "top_over_its_two_ends_eV": {"r²SCAN": [0.77, 0.54]}, "top_over_the_lowest_form_eV": {"r²SCAN": 1.26}}], "lowest_route_along_[100]": {"hops_in_a_repeat": 12, "repeat_A": {"[100]": 4.78, "[01-1]": 0.0}, "highest_hop": 4, "migration_barrier_eV": {"r²SCAN": 1.26, "PBEsol": 1.24, "RPBE": 1.17}}, "lowest_route_along_[01-1]": {"hops_in_a_repeat": 26, "repeat_A": {"[100]": 0.0, "[01-1]": 5.92}, "highest_hop": 3, "migration_barrier_eV": {"r²SCAN": 1.02, "PBEsol": 0.97, "RPBE": 0.91}}}], "result": {"in the perfect crystal": {"migration_barrier_eV": {"r²SCAN": 1.34, "PBEsol": 1.22, "RPBE": 1.11}}, "along [100]": {"migration_barrier_eV": {"r²SCAN": 1.26, "PBEsol": 1.24, "RPBE": 1.17}}, "along [01-1]": {"migration_barrier_eV": {"r²SCAN": 1.02, "PBEsol": 0.97, "RPBE": 0.91}}, "segregation_energy_eV_negative_if_bound": {"r²SCAN": 0.04, "PBEsol": -0.17, "RPBE": -0.1}, "easiest_top_over_the_lowest_state_in_the_perfect_crystal_eV": {"r²SCAN": 1.06, "PBEsol": 0.8, "RPBE": 0.82}, "easiest_direction_less_the_perfect_crystal_eV": {"r²SCAN": -0.31, "PBEsol": -0.25, "RPBE": -0.2}, "agreement": "The methods agree on the sign. In r²SCAN, PBEsol and RPBE the migration barrier is lower along the boundary. They span 0.11 eV, or 35% of the largest.", "with_the_segregation_energy_counted": {"about": "That difference plus the segregation energy is the change in the activation energy of the flux that this defect carries, while it's dilute and in equilibrium with the perfect crystal. A strongly bound one soon fills its sites, and then gains less. Another defect may carry more.", "easiest_direction_less_the_perfect_crystal_eV": {"r²SCAN": -0.28, "PBEsol": -0.43, "RPBE": -0.3}, "agreement": "The methods agree on the sign. In r²SCAN, PBEsol and RPBE that flux has a lower activation energy along the boundary. They span 0.15 eV, or 35% of the largest."}, "log10_rates": {"about": "The common logarithm of (kT/h) exp(−E/kT), per second, with that migration barrier as E. The prefactor is assumed, and entropies and correlation are left out, so it may be off by a few powers of ten. It's for a defect that is already there.", "at_100_C": {"easiest direction": {"r²SCAN": -0.9, "PBEsol": -0.2, "RPBE": 0.6, "spread": 1.5}, "perfect crystal": {"r²SCAN": -5.2, "PBEsol": -3.6, "RPBE": -2.1, "spread": 3.1}}, "at_400_C": {"easiest direction": {"r²SCAN": 5.5, "PBEsol": 5.9, "RPBE": 6.3, "spread": 0.8}, "perfect crystal": {"r²SCAN": 3.1, "PBEsol": 4.0, "RPBE": 4.8, "spread": 1.7}}}}, "structures": {"of": "C in place of Si, with one Si vacancy, at the boundary, relaxed in r²SCAN", "cell_A": [[9.5577, 5.9227, 0.0], [-9.5577, 5.9227, 0.0], [0.0, 0.0, 23.9105]], "boundary_at_z_A": 11.96, "symbols": "Ti Ti Ti Ti Ti Ti Ti Ti Si Si Si Si Si Si Si Si Si Si Si Si Si Si Si Si Si Si Si Si Si Si Si Si Si Si Si Si Si Si Si Si Ti Ti Ti Ti Ti Ti Ti Ti Ti Ti Ti Ti Ti Ti Ti Ti Ti Ti Ti Ti Ti Ti Ti Ti Ti Ti Ti Ti Ti Ti Ti Ti Ti Ti Ti Ti Ti Ti Ti Ti Ti Ti Ti Ti Ti Ti Ti Ti Ti Ti Ti Ti Ti Ti Ti Ti Si Si Si Si Si Si Si Si Si Si Si Si Si Si Si Si Si Si Si Si Si Si Si Si Si Si Si Si Si Si Si Si Si Si Si Si Si Si Si Si Si Si Si Si Si Si Si Si Si Si Si Si Si Si Si Si Si Si Si Si Si Si Si Si Si Si Si Si Si Si Si Si Si Si Si Si Si Si Si Si Si Si Si Si Si Si Si Si Si Si Si Si Si Si C", "lowest_form_A": [[-4.14, 10.6, 0.0], [-0.64, 7.63, 0.0], [0.64, 4.67, 0.0], [4.14, 1.71, 0.0], [0.64, 10.6, 0.0], [4.14, 7.63, 0.0], [5.42, 10.6, 0.0], [8.92, 7.63, 0.0], [-1.78, 11.53, 1.15], [-3.0, 8.57, 1.15], [-0.6, 9.53, 1.99], [-4.18, 6.57, 1.99], [-0.6, 9.53, 21.92], [-4.18, 6.57, 21.92], [-3.0, 8.57, 22.76], [-1.78, 11.53, 22.76], [3.0, 5.61, 1.15], [1.78, 2.65, 1.15], [4.18, 3.61, 1.99], [0.6, 0.65, 1.99], [4.18, 3.61, 21.92], [0.6, 0.65, 21.92], [1.78, 2.65, 22.76], [3.0, 5.61, 22.76], [3.0, 11.53, 1.15], [1.78, 8.57, 1.15], [4.18, 9.53, 1.99], [0.6, 6.57, 1.99], [4.18, 9.53, 21.92], [0.6, 6.57, 21.92], [1.78, 8.57, 22.76], [3.0, 11.53, 22.76], [7.78, 11.53, 1.15], [6.56, 8.57, 1.15], [8.95, 9.53, 1.99], [5.38, 6.57, 1.99], [8.95, 9.53, 21.92], [5.38, 6.57, 21.92], [6.56, 8.57, 22.76], [7.78, 11.53, 22.76], [-1.78, 7.5, 3.03], [-3.0, 10.46, 3.04], [-0.59, 7.4, 6.01], [-4.17, 10.35, 5.98], [-2.93, 10.22, 8.99], [-1.77, 7.38, 8.96], [-0.68, 7.41, 11.73], [-4.17, 10.12, 11.96], [-3.0, 10.26, 14.97], [-1.79, 7.31, 14.98], [-4.19, 10.37, 17.92], [-0.6, 7.4, 17.92], [-1.78, 7.5, 20.88], [-3.0, 10.46, 20.88], [3.0, 1.57, 3.03], [1.78, 4.53, 3.03], [4.19, 1.47, 5.99], [0.6, 4.45, 6.0], [1.78, 4.33, 8.92], [3.01, 1.38, 8.93], [4.12, 1.22, 11.94], [0.64, 4.19, 11.94], [1.77, 4.35, 14.97], [2.99, 1.37, 14.96], [0.59, 4.45, 17.91], [4.18, 1.48, 17.93], [3.0, 1.58, 20.88], [1.78, 4.53, 20.88], [3.0, 7.5, 3.04], [1.78, 10.46, 3.03], [4.19, 7.4, 6.0], [0.6, 10.37, 5.98], [1.72, 10.22, 8.94], [3.04, 7.28, 8.92], [4.16, 7.14, 11.96], [0.59, 10.07, 11.87], [1.77, 10.26, 14.97], [2.98, 7.31, 14.95], [0.59, 10.36, 17.92], [4.18, 7.4, 17.92], [3.0, 7.5, 20.88], [1.78, 10.46, 20.88], [7.78, 7.5, 3.03], [6.56, 10.46, 3.03], [8.97, 7.39, 5.98], [5.38, 10.36, 5.99], [6.55, 10.26, 8.93], [7.79, 7.31, 8.92], [8.92, 7.15, 11.94], [5.41, 10.13, 11.94], [6.55, 10.28, 14.96], [7.78, 7.31, 14.97], [5.37, 10.37, 17.92], [8.96, 7.4, 17.92], [7.78, 7.5, 20.88], [6.56, 10.46, 20.88], [-4.19, 8.42, 3.98], [-0.59, 11.39, 3.98], [-1.78, 9.44, 5.03], [-2.98, 6.48, 5.03], [-1.78, 11.27, 6.96], [-2.98, 8.33, 6.96], [-4.19, 6.37, 7.99], [-0.58, 9.32, 7.92], [-4.15, 8.24, 10.0], [-0.62, 11.21, 9.95], [-3.02, 6.23, 10.77], [-2.98, 6.26, 13.07], [-1.83, 9.24, 13.01], [-4.17, 8.22, 13.93], [-0.61, 11.17, 13.94], [-0.59, 9.33, 15.91], [-4.2, 6.38, 15.93], [-3.0, 8.33, 16.97], [-1.79, 11.28, 16.97], [-2.99, 6.48, 18.88], [-1.79, 9.44, 18.88], [-0.59, 11.39, 19.92], [-4.19, 8.43, 19.92], [0.59, 2.51, 3.98], [4.19, 5.47, 3.98], [2.99, 3.51, 5.03], [1.79, 0.56, 5.03], [3.0, 5.35, 6.94], [1.8, 2.4, 6.93], [0.58, 0.43, 7.99], [4.22, 3.4, 7.98], [0.61, 2.3, 9.96], [4.16, 5.26, 9.97], [3.0, 3.26, 10.8], [1.76, 0.28, 10.77], [1.75, 0.28, 13.08], [2.99, 3.26, 13.1], [0.6, 2.3, 13.94], [4.16, 5.26, 13.94], [4.18, 3.4, 15.92], [0.58, 0.45, 15.92], [1.78, 2.4, 16.96], [2.98, 5.36, 16.96], [1.78, 0.56, 18.88], [2.99, 3.52, 18.88], [4.19, 5.47, 19.92], [0.59, 2.51, 19.92], [0.59, 8.42, 3.98], [4.19, 11.38, 3.98], [2.99, 9.44, 5.04], [1.79, 6.49, 5.04], [2.98, 11.27, 6.95], [1.79, 8.33, 6.98], [0.61, 6.39, 8.01], [4.19, 9.33, 7.99], [4.16, 11.17, 9.95], [2.96, 9.13, 10.78], [1.7, 6.28, 10.75], [1.77, 6.24, 13.05], [3.0, 9.19, 13.08], [0.55, 8.24, 13.88], [4.17, 11.19, 13.93], [4.18, 9.33, 15.92], [0.57, 6.38, 15.91], [1.78, 8.32, 16.96], [2.98, 11.28, 16.97], [1.78, 6.48, 18.88], [2.98, 9.44, 18.88], [4.19, 11.39, 19.93], [0.58, 8.43, 19.92], [5.37, 8.43, 3.99], [8.97, 11.39, 3.99], [7.78, 9.44, 5.03], [6.57, 6.48, 5.03], [7.77, 11.29, 6.95], [6.57, 8.31, 6.94], [5.4, 6.33, 8.0], [8.97, 9.34, 7.98], [5.4, 8.2, 9.96], [8.98, 11.24, 9.94], [7.8, 9.21, 10.79], [6.59, 6.17, 10.81], [6.55, 6.22, 13.11], [7.78, 9.2, 13.1], [5.38, 8.24, 13.94], [8.95, 11.24, 13.88], [8.96, 9.35, 15.92], [5.36, 6.38, 15.92], [6.56, 8.33, 16.96], [7.76, 11.29, 16.96], [6.57, 6.48, 18.88], [7.77, 9.44, 18.88], [8.97, 11.39, 19.92], [5.36, 8.43, 19.92], [-0.59, 9.26, 9.86]], "top_of_the_easiest_route_A": [[-4.14, 10.6, 0.0], [-0.64, 7.63, 0.0], [0.64, 4.67, 0.0], [4.14, 1.71, 0.0], [0.64, 10.6, 0.0], [4.14, 7.63, 0.0], [5.42, 10.6, 0.0], [8.92, 7.63, 0.0], [-1.78, 11.53, 1.15], [-3.0, 8.57, 1.15], [-0.6, 9.53, 1.99], [-4.18, 6.57, 1.99], [-0.6, 9.53, 21.92], [-4.18, 6.57, 21.92], [-3.0, 8.57, 22.76], [-1.78, 11.53, 22.76], [3.0, 5.61, 1.15], [1.78, 2.65, 1.15], [4.18, 3.61, 1.99], [0.6, 0.65, 1.99], [4.18, 3.61, 21.92], [0.6, 0.65, 21.92], [1.78, 2.65, 22.76], [3.0, 5.61, 22.76], [3.0, 11.53, 1.15], [1.78, 8.57, 1.15], [4.18, 9.53, 1.99], [0.6, 6.57, 1.99], [4.18, 9.53, 21.92], [0.6, 6.57, 21.92], [1.78, 8.57, 22.76], [3.0, 11.53, 22.76], [7.78, 11.53, 1.15], [6.56, 8.57, 1.15], [8.95, 9.53, 1.99], [5.38, 6.57, 1.99], [8.95, 9.53, 21.92], [5.38, 6.57, 21.92], [6.56, 8.57, 22.76], [7.78, 11.53, 22.76], [-1.78, 7.5, 3.03], [-3.0, 10.46, 3.03], [-0.6, 7.4, 5.97], [-4.19, 10.34, 5.98], [-2.97, 10.17, 9.07], [-1.76, 7.42, 9.07], [-0.7, 7.24, 11.86], [-4.12, 10.12, 11.9], [-2.98, 10.25, 14.94], [-1.79, 7.35, 14.93], [-4.18, 10.36, 17.92], [-0.59, 7.4, 17.92], [-1.78, 7.5, 20.88], [-3.0, 10.46, 20.88], [3.0, 1.57, 3.03], [1.78, 4.53, 3.03], [4.19, 1.48, 5.98], [0.59, 4.44, 5.98], [1.76, 4.34, 8.93], [3.0, 1.35, 8.92], [4.1, 1.19, 11.97], [0.64, 4.21, 11.94], [1.78, 4.35, 14.97], [3.01, 1.39, 14.97], [0.6, 4.45, 17.92], [4.19, 1.48, 17.92], [3.0, 1.58, 20.88], [1.78, 4.54, 20.88], [3.0, 7.5, 3.03], [1.78, 10.46, 3.03], [4.18, 7.4, 6.01], [0.58, 10.37, 5.99], [1.7, 10.28, 8.91], [3.0, 7.29, 8.9], [4.13, 7.16, 11.98], [0.64, 10.11, 11.93], [1.8, 10.25, 14.95], [3.0, 7.3, 14.96], [0.6, 10.36, 17.92], [4.19, 7.4, 17.92], [3.0, 7.5, 20.88], [1.78, 10.46, 20.88], [7.77, 7.5, 3.04], [6.56, 10.46, 3.03], [8.94, 7.4, 5.98], [5.36, 10.36, 6.02], [6.58, 10.24, 8.92], [7.77, 7.29, 8.95], [8.93, 7.15, 11.95], [5.47, 10.09, 12.04], [6.57, 10.26, 14.98], [7.79, 7.3, 14.98], [5.38, 10.37, 17.93], [8.96, 7.4, 17.92], [7.78, 7.5, 20.88], [6.56, 10.46, 20.88], [-4.19, 8.43, 3.98], [-0.6, 11.39, 3.98], [-1.8, 9.44, 5.04], [-2.99, 6.48, 5.04], [-1.82, 11.26, 6.96], [-2.99, 8.3, 6.98], [-4.19, 6.38, 8.01], [-0.6, 9.35, 7.96], [-4.26, 8.14, 9.96], [-0.74, 11.0, 10.06], [-3.13, 6.16, 10.76], [-3.0, 6.23, 13.08], [-1.78, 9.31, 12.88], [-4.17, 8.23, 13.9], [-0.59, 11.18, 13.94], [-0.58, 9.34, 15.9], [-4.17, 6.38, 15.93], [-2.98, 8.33, 16.96], [-1.79, 11.28, 16.96], [-2.99, 6.49, 18.88], [-1.79, 9.44, 18.88], [-0.58, 11.39, 19.92], [-4.19, 8.43, 19.92], [0.58, 2.51, 3.99], [4.19, 5.47, 3.99], [2.99, 3.52, 5.03], [1.79, 0.56, 5.03], [2.98, 5.34, 6.93], [1.78, 2.38, 6.94], [0.56, 0.46, 7.99], [4.17, 3.4, 7.98], [0.57, 2.32, 9.94], [4.15, 5.25, 9.96], [2.98, 3.24, 10.79], [1.75, 0.31, 13.12], [3.0, 3.26, 13.09], [0.61, 2.31, 13.94], [4.18, 5.26, 13.92], [4.2, 3.42, 15.91], [0.6, 0.44, 15.92], [1.79, 2.4, 16.96], [2.99, 5.36, 16.97], [1.79, 0.56, 18.88], [2.99, 3.52, 18.88], [4.19, 5.47, 19.92], [0.59, 2.51, 19.92], [0.59, 8.43, 3.98], [4.19, 11.39, 3.99], [2.99, 9.44, 5.04], [1.79, 6.48, 5.02], [2.98, 11.3, 6.97], [1.78, 8.33, 6.94], [0.57, 6.39, 7.99], [4.13, 9.42, 8.08], [0.7, 8.24, 9.98], [1.72, 12.18, 10.79], [3.45, 10.46, 10.64], [1.81, 6.23, 10.8], [1.76, 6.25, 13.09], [3.03, 9.25, 12.98], [0.59, 8.24, 13.89], [4.19, 11.17, 14.0], [4.19, 9.32, 15.93], [0.58, 6.38, 15.92], [1.79, 8.32, 16.96], [3.0, 11.28, 16.96], [1.79, 6.49, 18.88], [2.99, 9.44, 18.88], [4.19, 11.39, 19.92], [0.59, 8.43, 19.92], [5.36, 8.43, 4.0], [8.97, 11.39, 3.98], [7.76, 9.45, 5.04], [6.56, 6.48, 5.04], [7.76, 11.31, 6.96], [6.55, 8.3, 6.96], [5.37, 6.32, 8.01], [8.96, 9.33, 7.97], [5.29, 8.3, 10.0], [8.93, 11.21, 9.96], [7.77, 9.18, 10.81], [6.5, 6.29, 10.8], [6.56, 6.24, 13.1], [7.81, 9.19, 13.12], [5.37, 8.21, 13.97], [8.95, 11.22, 13.92], [8.97, 9.34, 15.92], [5.37, 6.35, 15.92], [6.57, 8.32, 16.97], [7.77, 11.29, 16.97], [6.57, 6.48, 18.88], [7.77, 9.44, 18.88], [8.97, 11.39, 19.92], [5.37, 8.43, 19.92], [-1.74, 9.34, 10.96]]}, "run_times": ["search for forms and paths on the learned potential PET-MAD (191 atoms): 7,065 s on 16 vCPUs (AMD EPYC).", "r²SCAN relaxations of forms, paths and saddles in the DFT code, 16 runs (191 atoms): 11 to 259 s each on one H100.", "force constants on the learned potential PET-MAD, from which DFT's optimiser starts, 12 runs (191 atoms): 59 to 394 s each on 8 vCPUs (AMD EPYC, Intel Xeon).", "search for forms and paths on the learned potential PET-MAD, 18 runs (95 to 191 atoms): 2 to 2,366 s each on 8 vCPUs (AMD EPYC, Intel Xeon).", "r²SCAN single point, with a search for lower electronic states, in the DFT code, 14 runs (191 to 192 atoms): 33 to 42 s each on one H100.", "PBEsol stresses of the perfect crystal, for its lattice, in the DFT code (6 atoms): 76 s on 16 vCPUs (AMD EPYC).", "PBEsol single point, with a search for lower electronic states, in the DFT code, 6 runs (191 to 192 atoms): 23 to 26 s each on one H100.", "RPBE stresses of the perfect crystal, for its lattice, in the DFT code (6 atoms): 59 s on 16 vCPUs (AMD EPYC).", "RPBE single point, with a search for lower electronic states, in the DFT code, 6 runs (191 to 192 atoms): 23 to 27 s each on one H100.", "r²SCAN relaxations of forms, paths and saddles in the DFT code, 15 runs (95 atoms): 144 to 626 s each on 8 vCPUs (AMD EPYC, AMD EPYC 9755, Intel Xeon, Intel Xeon 6975P-C).", "r²SCAN single point, with a search for lower electronic states, in the DFT code, 5 runs (95 to 96 atoms): 285 to 749 s each on 8 vCPUs (AMD EPYC, AMD EPYC 9755, Intel Xeon).", "PBEsol single point, with a search for lower electronic states, in the DFT code, 3 runs (95 to 96 atoms): 144 to 539 s each on 8 vCPUs (AMD EPYC, Intel Xeon).", "RPBE single point, with a search for lower electronic states, in the DFT code, 3 runs (95 to 96 atoms): 127 to 290 s each on 8 vCPUs (AMD EPYC, Intel Xeon)."]}